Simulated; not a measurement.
{"material": "P2₁3 CoSi(110) on P-43n Ag₃PO₄(110)", "family": "metals on semiconductors and insulators", "design": {"substrate": "Ag3PO4", "film": "CoSi", "fit": 1}, "method": "One abrupt interface between two stoichiometric slabs in vacuum, at 0 K, with the film strained to the substrate. Indices are on the axes of each space group's standard setting. Each crystal was relaxed beforehand in r²SCAN+rVV10 in VASP. The learned potential PET-MAD ranked its faces and endings, and with D3 chose the arrangement, and but for magnetic metals and some other magnets set the film's thinning and inner displacements and each slab's far face, which DFT holds as they are. r²SCAN+rVV10 in our DFT code (PAW, 480 eV, dipole correction) relaxed up to 6 Å on each side of the interface, and the same atoms of each slab alone, for up to three pairs of endings. The values are those of the pair with the highest work of separation less the cost of its two cuts, which is the potential's less what the bare slabs gain in DFT. Band edges are those of the unstrained bulk crystals in HSE06, plus any spin–orbit shift from r²SCAN in VASP, lined up by the atoms' potentials in each slab's middle, and followed to the interface along any field there.", "check_against_measurements": {"summary": "The barriers were compared with published measurements on 249 pairs, whatever face was measured and with a pair's two barriers related by its measured gap, and were 0.45 eV off for electrons and 0.53 for holes (root mean square), with the largest misses on wide gaps. Their differences between two substrates under one metal beat predicting none, though for electrons only narrowly without the gaps of over 5 eV, but those between two metals on one substrate didn't: they were 0.44 eV off against 0.38, though 70% of those measured at 0.2 eV or more had the right sign. The works were compared with those of 62 pairs, mostly from liquid drops on ceramics or glass and then raised by 28% (the median by which the solid metals' calculated surface energies exceed their liquids' measured surface tensions), and were 0.76 J/m² too high on average, most of all on nitrides, SiC and diamond, and their differences were worse than predicting none (1.04 against 0.54 J/m²). The dipole is unchecked. Where two metals' barriers were calculated to differ by 0.65 eV or more, the measured difference was typically a third of that, so a ranking of metals is the calculation's, and may not hold in real contacts. The 25 electron barriers that were calculated at 0.6 eV or less, with 1.5 eV or more for holes, were 0.5 eV too low on average. About a fifth of the library was added after this comparison: most of its magnets, ordered alloys and semimetals, every crystal of over 24 atoms, and those with Pr, Nd or a noble gas. Eleven electron barriers with those metals, seven of them Cr's, were then 0.77 eV off, or 0.43 without Cr on BN, which was 2.2 eV too low. Three more were stopped unfinished.", "properties": {"electron barrier": {"bar": "missed, with an error in a change of substrate of 0.63 eV, against a bar of 0.40 and 1.31 for predicting no change", "least_change_taken_as_resolved": "0.65 eV"}, "hole barrier": {"bar": "missed, with an error in a change of substrate of 0.80 eV, against a bar of 0.40 and 1.71 for predicting no change", "least_change_taken_as_resolved": "0.8 eV"}}, "failed": {"a barrier's change between two metals on one substrate": "an error of 0.44 eV, against a bar of 0.40 and 0.38 for predicting no change", "work of separation": "an error in a change of 1.04 J/m², against a bar of 0.45 and 0.54 for predicting no change"}}, "known_limit": "Against measurements of liquid metals on crystals with a gap, this method's works of separation did worse than predicting no change. They are those of ideal, clean faces, and can be many times the measured ones, above all on diamond, SiC and nitrides.", "warnings": ["Nothing tests how far the two crystals would react in time, or whether this interface could be grown. Other faces, endings or oxygen contents can give very different values."], "caution": "Some of these results are doubtful; see the notes after them.", "substrate": {"formula": "Ag3PO4", "space_group": "P-43n", "lattice_lengths_A": [5.982, 5.982, 5.982], "face": "(110)", "cells_in_the_ending": 1, "outer_planes_before_relaxing": "Ag, Ag₂O₂ at 1.0 Å, P₂O₄ at 2.1 Å (the cut goes through a plane of Ag₂, and leaves it partly filled, with Ag)", "on_the_relaxed_bare_face": "each element's outermost atom lies at a depth of 0.0 Å for Ag, 0.2 Å for O and 1.3 Å for P", "hse06_gap_eV": 1.77, "r2scan_rvv10_gap_without_spin_orbit_coupling_eV": 0.56, "spin_orbit_coupling_included": true, "bare_ionisation_energy_eV": 6.38, "bare_electron_affinity_eV": 4.61}, "film": {"formula": "CoSi", "space_group": "P2_13", "lattice_lengths_A": [4.376, 4.376, 4.376], "face": "(110)", "cells_in_the_ending": 1, "outer_planes_before_relaxing": "Si, CoSi at 0.6 Å, Co₂ at 1.4 Å, CoSi at 2.1 Å", "on_the_relaxed_bare_face": "each element's outermost atom lies at a depth of 0.0 Å for Si and 0.6 Å for Co", "note": "The lattice lengths are the unstrained crystal's, and the bare levels the strained film's.", "bare_work_function_eV": 5.0}, "fit": "2 cells of CoSi(110) on 1 of Ag₃PO₄(110), with [1-10] along [001], in 50.6 Å² and 160 atoms; the film is strained by −3.3% and −3.3% in the plane and +2.9% along its normal", "values": {"electron_barrier_eV": 0.09, "hole_barrier_eV": 1.68, "work_of_separation_J_per_m2": 2.06, "shortest_distance_across_A": 1.73, "interface_dipole_eV": 0.3}, "standard_errors": {"electron_barrier_eV": 0.2, "hole_barrier_eV": 0.2, "interface_dipole_eV": 0.2}, "definitions": {"electron_barrier_eV": "The substrate's conduction edge less the Fermi level.", "hole_barrier_eV": "The Fermi level less the substrate's valence edge.", "work_of_separation_J_per_m2": "The energy to part the interface into two relaxed slabs, with the film still strained.", "shortest_distance_across_A": "The shortest distance between an atom of the substrate and one of the film.", "interface_dipole_eV": "How far joining raises the film's levels against the substrate's, from where a common vacuum level puts them.", "standard_errors": "Rough allowances for tied endings, a field in a slab, charge in r²SCAN's bands or a semimetal's gap on the k-mesh. They aren't statistical, and leave out the method's own error."}, "search": ["the learned potential PET-MAD, with D3's dispersion, relaxed 32 placings, and has a work of separation of 2.24 J/m² for this one", "Ag₃PO₄ ends, before relaxing and in one cell of its face, in Ag, Ag₂O₂ at 1.0 Å, P₂O₄ at 2.1 Å (the cut goes through a plane of Ag₂, and leaves it partly filled, with Ag)", "CoSi ends, before relaxing and in one cell of its face, in Si, CoSi at 0.6 Å, Co₂ at 1.4 Å, CoSi at 2.1 Å", "CoSi is chiral, and the search may have laid it in either hand"], "other_endings": [], "bonding": "shortest distance across 1.73 Å (Si–O, the film's atom first); contacts within 1.17 times their covalent radii and 0.7 Å of both atoms' shortest: Si–O 4.0 per nm² at 1.73–1.79 Å, Si–Ag 7.9 per nm² at 2.45–2.82 Å, Co–Ag 13.8 per nm² at 2.63–2.97 Å", "structure": {"cell_A": [[5.982, 0.0, 0.0], [0.0, 8.46, 0.0], [0.0, 0.0, 51.2]], "symbols": "Ag O O Ag Ag P P O O O O Ag Ag O O Ag Ag O O Ag Ag P P O O O O Ag Ag O O Ag Ag O O Ag Ag P P O O O O Ag Ag O O Ag Ag O O Ag Ag P P O O O O Ag Ag O O Ag Ag O O Ag Ag P P O O O O Ag Ag O O Ag Ag O O Ag Ag P P O O O O Ag Ag O O Ag Si Co Si Co Co Co Si Si Si Co Si Co Co Co Si Si Si Co Si Co Co Co Si Si Si Co Si Co Co Co Si Si Si Co Si Co Co Co Si Si Si Co Si Co Co Co Si Si Si Co Si Co Co Co Si Si Si Co Si Co Co Co Si Si", "substrate_atoms": 96, "positions_from_the_learned_potential_A": [[5.54, 6.86, 6.82], [4.98, 4.51, 7.1], [1.56, 8.36, 7.03], [5.74, 1.02, 7.59], [3.03, 3.54, 7.48], [5.96, 4.26, 8.27], [2.69, 8.44, 8.07], [3.57, 7.17, 8.04], [3.6, 1.22, 7.82], [0.92, 3.06, 8.0], [0.85, 5.51, 8.52], [3.13, 5.5, 9.47], [5.92, 7.22, 9.59], [5.11, 3.98, 9.56], [2.06, 0.13, 9.5], [4.88, 1.98, 10.3], [1.93, 2.2, 10.28], [5.07, 8.46, 11.25], [2.11, 4.24, 11.23], [5.95, 5.13, 11.51], [2.92, 7.51, 11.44], [0.0, 0.0, 12.51], [2.99, 4.23, 12.51], [3.88, 2.97, 12.51], [3.88, 5.49, 12.51], [0.89, 7.2, 12.51], [0.89, 1.26, 12.51], [2.99, 1.06, 13.57], [0.0, 3.17, 13.57], [5.09, 0.0, 13.78], [2.1, 4.23, 13.78], [4.49, 6.34, 14.63], [1.5, 6.34, 14.63], [5.09, 4.23, 15.48], [2.1, 0.0, 15.48], [0.0, 1.06, 15.68], [2.99, 3.17, 15.68], [0.0, 4.23, 16.74], [2.99, 0.0, 16.74], [3.88, 7.2, 16.74], [3.88, 1.26, 16.74], [0.89, 2.97, 16.74], [0.89, 5.49, 16.74], [2.99, 5.29, 17.8], [0.0, 7.4, 17.8], [5.09, 4.23, 18.0], [2.1, 0.0, 18.0], [4.49, 2.11, 18.86], [1.5, 2.11, 18.86], [5.09, 0.0, 19.71], [2.1, 4.23, 19.71], [0.0, 5.29, 19.91], [2.99, 7.4, 19.91], [0.0, 0.0, 20.97], [2.99, 4.23, 20.97], [3.88, 2.97, 20.97], [3.88, 5.49, 20.97], [0.89, 7.2, 20.97], [0.89, 1.26, 20.97], [2.99, 1.06, 22.03], [0.0, 3.17, 22.03], [5.09, 0.0, 22.23], [2.1, 4.23, 22.23], [4.49, 6.34, 23.09], [1.5, 6.34, 23.09], [5.09, 4.23, 23.94], [2.1, 0.0, 23.94], [0.0, 1.06, 24.14], [2.99, 3.17, 24.14], [0.0, 4.23, 25.2], [2.99, 0.0, 25.2], [3.88, 7.2, 25.2], [3.88, 1.26, 25.2], [0.89, 2.97, 25.2], [0.89, 5.49, 25.2], [2.98, 5.18, 26.22], [5.97, 7.18, 26.43], [5.1, 4.26, 26.47], [2.11, 0.01, 26.48], [4.22, 2.22, 27.29], [1.35, 2.14, 27.28], [5.21, 0.17, 28.02], [1.84, 4.33, 28.32], [5.82, 5.03, 28.79], [3.03, 7.31, 28.21], [0.02, 0.16, 29.32], [2.88, 4.26, 29.44], [3.68, 2.96, 29.4], [3.78, 5.51, 29.38], [0.92, 7.39, 29.46], [0.84, 1.47, 29.47], [2.64, 1.41, 30.95], [5.94, 2.88, 31.06], [4.92, 0.15, 30.48], [2.08, 4.31, 30.81], [0.44, 6.36, 31.44], [0.41, 2.52, 44.38], [0.96, 0.41, 43.79], [2.79, 1.65, 43.87], [3.25, 3.73, 43.14], [4.83, 1.63, 42.94], [1.18, 2.5, 42.21], [5.33, 3.79, 42.39], [1.81, 0.36, 41.67], [3.33, 2.47, 41.31], [3.94, 0.39, 40.67], [5.73, 1.67, 40.72], [0.31, 3.73, 40.03], [1.83, 1.63, 39.77], [4.19, 2.5, 39.13], [2.37, 3.79, 39.1], [4.81, 0.36, 38.53], [0.32, 2.48, 38.14], [0.94, 0.4, 37.53], [2.75, 1.67, 37.56], [3.31, 3.74, 36.9], [4.82, 1.62, 36.64], [1.19, 2.5, 35.99], [5.38, 3.78, 35.94], [1.8, 0.36, 35.34], [3.3, 2.48, 34.99], [3.94, 0.4, 34.44], [5.77, 1.68, 34.29], [0.32, 3.75, 33.71], [1.86, 1.64, 33.49], [4.12, 2.51, 32.9], [2.3, 3.86, 32.52], [4.78, 0.37, 32.19], [0.41, 6.74, 44.38], [0.96, 4.64, 43.79], [2.79, 5.88, 43.87], [3.25, 7.96, 43.14], [4.83, 5.86, 42.94], [1.18, 6.73, 42.21], [5.33, 8.02, 42.39], [1.81, 4.59, 41.67], [3.33, 6.7, 41.31], [3.94, 4.62, 40.67], [5.73, 5.9, 40.72], [0.31, 7.96, 40.03], [1.83, 5.86, 39.77], [4.19, 6.73, 39.13], [2.37, 8.02, 39.1], [4.81, 4.59, 38.53], [0.32, 6.71, 38.14], [0.94, 4.62, 37.53], [2.75, 5.91, 37.56], [3.31, 7.98, 36.9], [4.82, 5.85, 36.64], [1.19, 6.75, 36.0], [5.38, 8.03, 35.93], [1.8, 4.57, 35.37], [3.33, 6.71, 35.02], [3.95, 4.62, 34.44], [5.78, 5.9, 34.36], [0.3, 7.98, 33.7], [1.88, 5.84, 33.58], [4.18, 6.75, 32.94], [2.35, 8.0, 32.74], [4.74, 4.65, 32.32]], "relaxed_positions_A": [[5.54, 6.86, 6.82], [4.98, 4.51, 7.1], [1.56, 8.36, 7.03], [5.74, 1.02, 7.59], [3.03, 3.54, 7.48], [5.96, 4.26, 8.27], [2.69, 8.44, 8.07], [3.57, 7.17, 8.04], [3.6, 1.22, 7.82], [0.92, 3.06, 8.0], [0.85, 5.51, 8.52], [3.13, 5.5, 9.47], [5.92, 7.22, 9.59], [5.11, 3.98, 9.56], [2.06, 0.13, 9.5], [4.88, 1.98, 10.3], [1.93, 2.2, 10.28], [5.07, 8.46, 11.25], [2.11, 4.24, 11.23], [5.95, 5.13, 11.51], [2.92, 7.51, 11.44], [0.0, 0.0, 12.51], [2.99, 4.23, 12.51], [3.88, 2.97, 12.51], [3.88, 5.49, 12.51], [0.89, 7.2, 12.51], [0.89, 1.26, 12.51], [2.99, 1.06, 13.57], [0.0, 3.17, 13.57], [5.09, 0.0, 13.78], [2.1, 4.23, 13.78], [4.49, 6.34, 14.63], [1.5, 6.34, 14.63], [5.09, 4.23, 15.48], [2.1, 0.0, 15.48], [0.0, 1.06, 15.68], [2.99, 3.17, 15.68], [0.0, 4.23, 16.74], [2.99, 0.0, 16.74], [3.88, 7.2, 16.74], [3.88, 1.26, 16.74], [0.89, 2.97, 16.74], [0.89, 5.49, 16.74], [2.99, 5.29, 17.8], [0.0, 7.4, 17.8], [5.09, 4.23, 18.0], [2.1, 0.0, 18.0], [4.49, 2.11, 18.86], [1.5, 2.11, 18.86], [5.09, 0.0, 19.71], [2.1, 4.23, 19.71], [0.0, 5.29, 19.91], [2.99, 7.4, 19.91], [0.0, 0.0, 20.97], [2.99, 4.23, 20.97], [3.88, 2.97, 20.97], [3.88, 5.49, 20.97], [0.89, 7.2, 20.97], [0.89, 1.26, 20.97], [2.99, 1.06, 22.03], [0.0, 3.17, 22.03], [5.09, 0.0, 22.23], [2.1, 4.23, 22.23], [4.49, 6.34, 23.09], [1.5, 6.34, 23.09], [5.09, 4.23, 23.94], [2.1, 0.0, 23.94], [0.0, 1.06, 24.14], [2.99, 3.17, 24.14], [0.0, 4.23, 25.2], [2.99, 0.0, 25.2], [3.88, 7.2, 25.2], [3.88, 1.26, 25.2], [0.89, 2.97, 25.2], [0.89, 5.49, 25.2], [2.98, 5.19, 26.24], [5.98, 7.25, 26.37], [5.09, 4.27, 26.46], [2.1, 0.01, 26.47], [4.23, 2.21, 27.27], [1.34, 2.14, 27.27], [5.16, 0.14, 28.03], [1.82, 4.34, 28.29], [5.81, 5.14, 28.72], [3.01, 7.33, 28.24], [0.01, 0.17, 29.31], [2.86, 4.26, 29.42], [3.66, 2.96, 29.35], [3.75, 5.51, 29.39], [0.91, 7.4, 29.45], [0.83, 1.47, 29.42], [2.61, 1.39, 30.96], [5.81, 2.97, 30.9], [4.95, 0.19, 30.5], [2.05, 4.26, 30.79], [0.45, 6.36, 31.46], [0.42, 2.51, 44.46], [0.97, 0.41, 43.86], [2.8, 1.64, 43.94], [3.26, 3.72, 43.21], [4.84, 1.63, 43.02], [1.19, 2.5, 42.29], [5.34, 3.78, 42.46], [1.82, 0.35, 41.74], [3.34, 2.46, 41.38], [3.95, 0.38, 40.75], [5.74, 1.66, 40.8], [0.32, 3.73, 40.11], [1.84, 1.62, 39.85], [4.2, 2.5, 39.2], [2.38, 3.78, 39.18], [4.82, 0.36, 38.61], [0.33, 2.47, 38.21], [0.96, 0.39, 37.57], [2.77, 1.67, 37.61], [3.32, 3.74, 36.96], [4.83, 1.61, 36.68], [1.21, 2.49, 36.02], [5.38, 3.77, 36.0], [1.82, 0.35, 35.38], [3.33, 2.48, 35.02], [3.96, 0.4, 34.44], [5.79, 1.68, 34.34], [0.34, 3.72, 33.74], [1.88, 1.62, 33.51], [4.15, 2.52, 32.9], [2.3, 3.84, 32.51], [4.77, 0.36, 32.21], [0.42, 6.74, 44.46], [0.97, 4.64, 43.86], [2.8, 5.87, 43.94], [3.26, 7.95, 43.21], [4.84, 5.86, 43.02], [1.19, 6.73, 42.29], [5.34, 8.01, 42.46], [1.82, 4.58, 41.74], [3.34, 6.69, 41.38], [3.95, 4.61, 40.75], [5.74, 5.89, 40.8], [0.32, 7.96, 40.11], [1.84, 5.85, 39.85], [4.2, 6.73, 39.2], [2.38, 8.01, 39.18], [4.82, 4.58, 38.61], [0.33, 6.7, 38.21], [0.96, 4.61, 37.57], [2.77, 5.9, 37.62], [3.31, 7.97, 36.96], [4.83, 5.84, 36.69], [1.2, 6.75, 36.04], [5.37, 8.02, 35.99], [1.82, 4.57, 35.41], [3.33, 6.7, 35.06], [3.97, 4.62, 34.47], [5.8, 5.9, 34.4], [0.3, 7.96, 33.72], [1.9, 5.8, 33.58], [4.17, 6.76, 32.96], [2.35, 7.99, 32.77], [4.77, 4.65, 32.35]], "largest_force_eV_per_A": 0.04}, "notes_on_the_results": {"warnings": ["Ag₃PO₄'s bare levels, and so the dipole, are those of its partly filled plane, and may be far from a real surface's. So may the line-up, where the crystals hardly bond.", "The Fermi level has reached r²SCAN's own conduction band, whose carriers hold it back, so the barriers are less sure. The edges are read just behind the relaxed atoms.", "Alone, the slab of Ag₃PO₄ has rearranged, moving an atom of Ag by 2.1 Å. Its bare levels are that slab's, and the work is measured against it."]}, "run_times": ["structure search with the learned potential PET-MAD and D3 (160 atoms): 402 s on 16 vCPUs (AMD EPYC).", "r²SCAN+rVV10 potentials and edges of a bulk crystal in our DFT code (16 atoms): 12 s on 16 vCPUs (Intel Xeon).", "HSE06 band edges of a bulk crystal in our DFT code (16 atoms): 15 s on 16 vCPUs (AMD EPYC).", "r²SCAN+rVV10 relaxation of a slab in our DFT code, 3 runs (64 to 160 atoms): 125 to 1,014 s each on 16 vCPUs (Intel Xeon).", "r²SCAN+rVV10 single point of a slab in our DFT code, 3 runs (64 to 160 atoms): 61 to 1,034 s each on 16 vCPUs (Intel Xeon)."]}